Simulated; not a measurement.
{"series": "The 180° wall on (21-30), an IDB* with a kink every 2½ cells, whose step moves those kinks, in AlN, with a vacancy of N, with a charge of +1, at (0.667, 0.333, 0) of the non-polar parent's cell", "what_changes": "the cell's width", "about": "These values are gathered from the members' own records, and the series may have further members that aren't given here. A pair of members is compared in the methods that have both. The methods disagree on it if two put it in opposite orders, each by more than any stated margin, and it's otherwise too close to tell if one is within that margin. Signs are counted likewise. A percentage is null where the mean size is within the margin. Agreement between methods doesn't show that they're right.", "quantities": [{"quantity": "the defect's binding energy to the wall, in eV", "methods_and_checks": ["Plane-wave PAW DFT at 0 K in the DFT code. The structures are r²SCAN+rVV10's, and the other methods are single points on those, scaled to their own lattices. No measured binding energy was found. In cells of 1.5 to 2.25 times the area, those of 54 cases in wurtzites changed on average by 7% of their mean size (one more took another form), three in PbTiO₃ by 27% and nine in HfO₂ by 23%."], "members": [{"member": "one defect to 82 Å²", "r²SCAN+rVV10": 0.23, "r²SCAN": 0.224, "PBEsol": 0.206, "LDA": 0.215, "HSE06": 0.216}, {"member": "one defect to 123 Å²", "r²SCAN+rVV10": 0.236, "r²SCAN": 0.229, "PBEsol": 0.213, "LDA": 0.222, "HSE06": 0.222}], "agreement": {"margin": 0.02, "all methods": {"on_each_member's_sign": {"agree": 2, "disagree": 0}, "on_each_pair's_order": {"agree": 0, "disagree": 0, "too_close_to_tell": 1}}, "r²SCAN against r²SCAN+rVV10": {"on_each_member's_sign": {"agree": 2, "disagree": 0}, "on_each_pair's_order": {"agree": 0, "disagree": 0, "too_close_to_tell": 1}, "mean_difference": -0.0065, "mean_absolute_difference_as_percent_of_the_mean_size": 2.8, "mean_absolute_difference_in_changes_between_members_as_percent_of_their_mean_size": null}, "PBEsol against r²SCAN+rVV10": {"on_each_member's_sign": {"agree": 2, "disagree": 0}, "on_each_pair's_order": {"agree": 0, "disagree": 0, "too_close_to_tell": 1}, "mean_difference": -0.0235, "mean_absolute_difference_as_percent_of_the_mean_size": 10.1, "mean_absolute_difference_in_changes_between_members_as_percent_of_their_mean_size": null}, "LDA against r²SCAN+rVV10": {"on_each_member's_sign": {"agree": 2, "disagree": 0}, "on_each_pair's_order": {"agree": 0, "disagree": 0, "too_close_to_tell": 1}, "mean_difference": -0.0145, "mean_absolute_difference_as_percent_of_the_mean_size": 6.2, "mean_absolute_difference_in_changes_between_members_as_percent_of_their_mean_size": null}, "HSE06 against r²SCAN+rVV10": {"on_each_member's_sign": {"agree": 2, "disagree": 0}, "on_each_pair's_order": {"agree": 0, "disagree": 0, "too_close_to_tell": 1}, "mean_difference": -0.014, "mean_absolute_difference_as_percent_of_the_mean_size": 6.0, "mean_absolute_difference_in_changes_between_members_as_percent_of_their_mean_size": null}}}, {"quantity": "the barrier of the step through the defect, as the mean of its two directions, less the clean wall's, in eV", "methods_and_checks": ["Plane-wave PAW DFT at 0 K in the DFT code. The structures are r²SCAN+rVV10's, and the other methods are single points on those, scaled to their own lattices. These barriers are for a periodic cell, and none has been checked against a measurement. In AlN eight defects' effects on one changed by 100% of their mean size, on average, in a cell of twice the area."], "members": [{"member": "one defect to 82 Å²", "r²SCAN+rVV10": -0.398, "r²SCAN": -0.38, "PBEsol": -0.391, "LDA": -0.418, "HSE06": -0.394}, {"member": "one defect to 123 Å²", "r²SCAN+rVV10": -0.615, "r²SCAN": -0.59, "PBEsol": -0.602, "LDA": -0.638, "HSE06": -0.606}], "agreement": {"margin": 0.02, "all methods": {"on_each_member's_sign": {"agree": 2, "disagree": 0}, "on_each_pair's_order": {"agree": 1, "disagree": 0}}, "r²SCAN against r²SCAN+rVV10": {"on_each_member's_sign": {"agree": 2, "disagree": 0}, "on_each_pair's_order": {"agree": 1, "disagree": 0}, "mean_difference": 0.0215, "mean_absolute_difference_as_percent_of_the_mean_size": 4.2, "mean_absolute_difference_in_changes_between_members_as_percent_of_their_mean_size": 3.2}, "PBEsol against r²SCAN+rVV10": {"on_each_member's_sign": {"agree": 2, "disagree": 0}, "on_each_pair's_order": {"agree": 1, "disagree": 0}, "mean_difference": 0.01, "mean_absolute_difference_as_percent_of_the_mean_size": 2.0, "mean_absolute_difference_in_changes_between_members_as_percent_of_their_mean_size": 2.8}, "LDA against r²SCAN+rVV10": {"on_each_member's_sign": {"agree": 2, "disagree": 0}, "on_each_pair's_order": {"agree": 1, "disagree": 0}, "mean_difference": -0.0215, "mean_absolute_difference_as_percent_of_the_mean_size": 4.2, "mean_absolute_difference_in_changes_between_members_as_percent_of_their_mean_size": 1.4}, "HSE06 against r²SCAN+rVV10": {"on_each_member's_sign": {"agree": 2, "disagree": 0}, "on_each_pair's_order": {"agree": 1, "disagree": 0}, "mean_difference": 0.0065, "mean_absolute_difference_as_percent_of_the_mean_size": 1.3, "mean_absolute_difference_in_changes_between_members_as_percent_of_their_mean_size": 2.3}}}, {"quantity": "the highest climb to pass the defect, in the harder direction, less the clean wall's barrier, in eV", "methods_and_checks": ["Plane-wave PAW DFT at 0 K in the DFT code. The structures are r²SCAN+rVV10's, and the other methods are single points on those, scaled to their own lattices. These barriers are for a periodic cell, and none has been checked against a measurement. In AlN eight defects' effects on one changed by 100% of their mean size, on average, in a cell of twice the area."], "members": [{"member": "one defect to 82 Å²", "r²SCAN+rVV10": 0.266, "r²SCAN": 0.262, "PBEsol": 0.236, "LDA": 0.245, "HSE06": 0.257}, {"member": "one defect to 123 Å²", "r²SCAN+rVV10": 0.236, "r²SCAN": 0.229, "PBEsol": 0.213, "LDA": 0.222, "HSE06": 0.222}], "agreement": {"margin": 0.02, "all methods": {"on_each_member's_sign": {"agree": 2, "disagree": 0}, "on_each_pair's_order": {"agree": 1, "disagree": 0}}, "r²SCAN against r²SCAN+rVV10": {"on_each_member's_sign": {"agree": 2, "disagree": 0}, "on_each_pair's_order": {"agree": 1, "disagree": 0}, "mean_difference": -0.0055, "mean_absolute_difference_as_percent_of_the_mean_size": 2.2, "mean_absolute_difference_in_changes_between_members_as_percent_of_their_mean_size": 10.0}, "PBEsol against r²SCAN+rVV10": {"on_each_member's_sign": {"agree": 2, "disagree": 0}, "on_each_pair's_order": {"agree": 1, "disagree": 0}, "mean_difference": -0.0265, "mean_absolute_difference_as_percent_of_the_mean_size": 10.6, "mean_absolute_difference_in_changes_between_members_as_percent_of_their_mean_size": 23.3}, "LDA against r²SCAN+rVV10": {"on_each_member's_sign": {"agree": 2, "disagree": 0}, "on_each_pair's_order": {"agree": 1, "disagree": 0}, "mean_difference": -0.0175, "mean_absolute_difference_as_percent_of_the_mean_size": 7.0, "mean_absolute_difference_in_changes_between_members_as_percent_of_their_mean_size": 23.3}, "HSE06 against r²SCAN+rVV10": {"on_each_member's_sign": {"agree": 2, "disagree": 0}, "on_each_pair's_order": {"agree": 1, "disagree": 0}, "mean_difference": -0.0115, "mean_absolute_difference_as_percent_of_the_mean_size": 4.6, "mean_absolute_difference_in_changes_between_members_as_percent_of_their_mean_size": 16.7}}}]}